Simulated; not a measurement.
{"material": "Pm-3m HfRu(111) on R-3m RbDyS₂(10-14)", "family": "metals on semiconductors and insulators", "design": {"substrate": "RbDyS2", "film": "HfRu", "fit": 1}, "method": "One abrupt interface between two stoichiometric slabs in vacuum, at 0 K, with the film strained to the substrate. Indices are on the axes of each space group's standard setting. Each crystal was relaxed beforehand in r²SCAN+rVV10 in VASP. The learned potential PET-MAD ranked its faces and endings, and with D3 chose the arrangement, and but for magnetic metals and some other magnets set the film's thinning and inner displacements and each slab's far face, which DFT holds as they are. r²SCAN+rVV10 in our DFT code (PAW, 480 eV, dipole correction) relaxed up to 6 Å on each side of the interface, and the same atoms of each slab alone, for up to three pairs of endings. The values are those of the pair with the highest work of separation less the cost of its two cuts, which is the potential's less what the bare slabs gain in DFT. Band edges are those of the unstrained bulk crystals in HSE06, plus any spin–orbit shift from r²SCAN in VASP, lined up by the atoms' potentials in each slab's middle, and followed to the interface along any field there.", "check_against_measurements": {"summary": "The barriers were compared with published measurements on 249 pairs, whatever face was measured and with a pair's two barriers related by its measured gap, and were 0.45 eV off for electrons and 0.53 for holes (root mean square), with the largest misses on wide gaps. Their differences between two substrates under one metal beat predicting none, though for electrons only narrowly without the gaps of over 5 eV, but those between two metals on one substrate didn't: they were 0.44 eV off against 0.38, though 70% of those measured at 0.2 eV or more had the right sign. The works were compared with those of 62 pairs, mostly from liquid drops on ceramics or glass and then raised by 28% (the median by which the solid metals' calculated surface energies exceed their liquids' measured surface tensions), and were 0.76 J/m² too high on average, most of all on nitrides, SiC and diamond, and their differences were worse than predicting none (1.04 against 0.54 J/m²). The dipole is unchecked. Where two metals' barriers were calculated to differ by 0.65 eV or more, the measured difference was typically a third of that, so a ranking of metals is the calculation's, and may not hold in real contacts. The 25 electron barriers that were calculated at 0.6 eV or less, with 1.5 eV or more for holes, were 0.5 eV too low on average. About a fifth of the library was added after this comparison: most of its magnets, ordered alloys and semimetals, every crystal of over 24 atoms, and those with Pr, Nd or a noble gas. Eleven electron barriers with those metals, seven of them Cr's, were then 0.77 eV off, or 0.43 without Cr on BN, which was 2.2 eV too low. Three more were stopped unfinished.", "properties": {"electron barrier": {"bar": "missed, with an error in a change of substrate of 0.63 eV, against a bar of 0.40 and 1.31 for predicting no change", "least_change_taken_as_resolved": "0.65 eV"}, "hole barrier": {"bar": "missed, with an error in a change of substrate of 0.80 eV, against a bar of 0.40 and 1.71 for predicting no change", "least_change_taken_as_resolved": "0.8 eV"}}, "failed": {"a barrier's change between two metals on one substrate": "an error of 0.44 eV, against a bar of 0.40 and 0.38 for predicting no change", "work of separation": "an error in a change of 1.04 J/m², against a bar of 0.45 and 0.54 for predicting no change"}}, "known_limit": "Against measurements of liquid metals on crystals with a gap, this method's works of separation did worse than predicting no change. They are those of ideal, clean faces, and can be many times the measured ones, above all on diamond, SiC and nitrides. Where our DFT code holds a lanthanide's 4f shell in the core, it uses pslibrary's PAW files with an added f projector. That projector was set by agreement with VASP, so a repeat in VASP isn't wholly independent.", "warnings": ["The 4f electrons of Dy are held in the core, as for a trivalent atom, by pslibrary's PAW files with an added f projector that was set by agreement with VASP.", "Nothing tests how far the two crystals would react in time, or whether this interface could be grown. Other faces, endings or oxygen contents can give very different values."], "substrate": {"formula": "RbDyS2", "space_group": "R-3m", "lattice_lengths_A": [4.041, 4.041, 22.827], "face": "(10-14)", "cells_in_the_ending": 1, "outer_planes_before_relaxing": "RbDyS, S at 0.5 Å, RbDyS at 3.1 Å", "on_the_relaxed_bare_face": "each element's outermost atom lies at a depth of 0.0 Å for Rb, 0.1 Å for S and 0.5 Å for Dy", "hse06_gap_eV": 3.14, "r2scan_rvv10_gap_without_spin_orbit_coupling_eV": 2.6, "spin_orbit_coupling_included": true, "bare_ionisation_energy_eV": 5.17, "bare_electron_affinity_eV": 2.03}, "film": {"formula": "HfRu", "space_group": "Pm-3m", "lattice_lengths_A": [3.219, 3.219, 3.219], "face": "(111)", "cells_in_the_ending": 1, "outer_planes_before_relaxing": "Ru, Hf at 0.9 Å, Ru at 1.9 Å, Hf at 2.8 Å", "on_the_relaxed_bare_face": "each element's outermost atom lies at a depth of 0.0 Å for Ru and 0.7 Å for Hf", "note": "The lattice lengths are the unstrained crystal's, and the bare levels the strained film's.", "bare_work_function_eV": 4.2}, "fit": "4 cells of HfRu(111) on 2 of RbDyS₂(10-14), with [1-21] along [1-210], in 72.1 Å² and 112 atoms; the film is strained by +2.5% and −2.0% in the plane and +0.0% along its normal", "values": {"electron_barrier_eV": 0.38, "hole_barrier_eV": 2.76, "work_of_separation_J_per_m2": 1.63, "shortest_distance_across_A": 2.38, "interface_dipole_eV": 1.79}, "standard_errors": {}, "definitions": {"electron_barrier_eV": "The substrate's conduction edge less the Fermi level.", "hole_barrier_eV": "The Fermi level less the substrate's valence edge.", "work_of_separation_J_per_m2": "The energy to part the interface into two relaxed slabs, with the film still strained.", "shortest_distance_across_A": "The shortest distance between an atom of the substrate and one of the film.", "interface_dipole_eV": "How far joining raises the film's levels against the substrate's, from where a common vacuum level puts them."}, "search": ["the learned potential PET-MAD, with D3's dispersion, relaxed 32 placings of 2 pairs of endings, and has a work of separation of 1.69 J/m² for this one", "RbDyS₂ ends, before relaxing and in one cell of its face, in RbDyS, S at 0.5 Å, RbDyS at 3.1 Å", "HfRu ends, before relaxing and in one cell of its face, in Ru, Hf at 0.9 Å, Ru at 1.9 Å, Hf at 2.8 Å", "the potential has no spin, and was given Y in place of Dy"], "other_endings": ["in the same DFT with HfRu ending in Hf, Ru at 0.9 Å, Hf at 1.9 Å, Ru at 2.8 Å, which ranks 0.39 J/m² behind: electron barrier 0.35 eV, hole barrier 2.79 eV, dipole +0.89 eV and work of separation 1.22 J/m², with a bare work function of 3.27 eV for HfRu and Hf–S nearest across (its joined cell's furthest atom, of S, moved 0.68 Å)"], "bonding": "shortest distance across 2.38 Å (Ru–S, the film's atom first); contacts within 1.17 times their covalent radii and 0.7 Å of both atoms' shortest: Ru–S 6.9 per nm² at 2.38–2.82 Å, Hf–S 4.2 per nm² at 2.66–2.92 Å, Ru–Dy 4.2 per nm² at 2.76–3.60 Å, Ru–Rb 1.4 per nm² at 3.03 Å, Hf–Dy 1.4 per nm² at 3.26 Å, Hf–Rb 1.4 per nm² at 3.52 Å", "structure": {"cell_A": [[8.083, 0.0, 0.0], [0.0, 8.926, 0.0], [0.0, 0.0, 46.08]], "symbols": "S Rb Dy S S Rb Dy S S Rb Dy S S Rb Dy S S Rb Dy S S Rb Dy S S Rb Dy S S Rb Dy S S Rb Dy S S Rb Dy S S Rb Dy S S Rb Dy S S Rb Dy S S Rb Dy S Hf Ru Hf Ru Hf Ru Hf Ru Hf Ru Hf Ru Hf Ru Hf Ru Hf Ru Hf Ru Hf Ru Hf Ru Hf Ru Hf Ru Hf Ru Hf Ru Hf Ru Hf Ru Hf Ru Hf Ru Hf Ru Hf Ru Hf Ru Hf Ru Hf Ru Hf Ru Hf Ru Hf Ru", "substrate_atoms": 56, "positions_from_the_learned_potential_A": [[2.02, 0.53, 7.0], [0.01, 6.78, 6.95], [8.08, 2.26, 7.43], [2.02, 4.17, 7.42], [0.0, 2.36, 10.07], [2.02, 8.65, 10.17], [2.02, 4.27, 10.18], [4.04, 6.1, 10.39], [2.02, 4.21, 12.96], [0.0, 1.61, 13.19], [-0.0, 6.07, 13.19], [2.02, 7.93, 13.41], [0.0, 6.04, 15.95], [2.02, 3.44, 16.17], [2.02, 7.9, 16.17], [4.04, 0.84, 16.4], [2.02, 7.87, 18.93], [-0.0, 5.27, 19.16], [0.0, 0.8, 19.16], [2.02, 2.67, 19.38], [8.06, 0.76, 21.93], [1.98, 7.06, 22.17], [1.99, 2.63, 22.15], [4.08, 4.48, 22.29], [2.01, 2.53, 24.87], [0.02, 0.15, 25.09], [0.07, 4.52, 25.45], [2.17, 6.2, 25.47], [6.06, 0.53, 7.0], [4.05, 6.78, 6.95], [4.04, 2.26, 7.43], [6.06, 4.17, 7.42], [4.04, 2.36, 10.07], [6.06, 8.65, 10.17], [6.06, 4.27, 10.18], [8.08, 6.1, 10.39], [6.06, 4.21, 12.96], [4.04, 1.61, 13.19], [4.04, 6.07, 13.19], [6.06, 7.93, 13.41], [4.04, 6.04, 15.95], [6.06, 3.44, 16.17], [6.06, 7.9, 16.17], [8.08, 0.84, 16.4], [6.06, 7.87, 18.93], [4.04, 5.27, 19.16], [4.04, 0.8, 19.16], [6.06, 2.67, 19.38], [4.06, 0.79, 21.92], [6.1, 7.08, 22.18], [6.09, 2.63, 22.04], [8.03, 4.46, 22.55], [5.99, 2.6, 25.63], [3.93, 8.77, 24.88], [4.0, 4.33, 24.98], [6.11, 6.38, 25.48], [6.74, 7.21, 39.13], [5.44, 0.51, 38.2], [4.09, 7.2, 37.45], [6.8, 7.2, 36.47], [5.46, 0.51, 35.53], [4.12, 7.21, 34.59], [6.84, 7.21, 33.65], [5.49, 0.51, 32.72], [4.16, 7.2, 31.75], [6.86, 7.19, 30.85], [5.55, 0.51, 29.88], [4.2, 7.21, 29.02], [6.82, 7.18, 27.91], [5.49, 0.63, 27.35], [6.74, 2.74, 39.13], [5.44, 4.97, 38.2], [4.09, 2.74, 37.45], [6.8, 2.74, 36.47], [5.46, 4.97, 35.53], [4.12, 2.74, 34.59], [6.84, 2.74, 33.65], [5.49, 4.98, 32.72], [4.17, 2.75, 31.76], [6.88, 2.75, 30.88], [5.52, 4.96, 29.87], [4.18, 2.76, 29.07], [7.01, 2.69, 28.05], [5.48, 4.8, 27.3], [2.7, 0.51, 39.13], [1.4, 2.74, 38.2], [0.05, 0.51, 37.45], [2.76, 0.51, 36.47], [1.42, 2.74, 35.53], [0.08, 0.51, 34.59], [2.79, 0.51, 33.65], [1.45, 2.74, 32.72], [0.12, 0.51, 31.76], [2.82, 0.5, 30.87], [1.51, 2.77, 29.91], [0.14, 0.51, 29.06], [2.84, 0.53, 28.13], [1.61, 2.75, 27.23], [2.7, 4.97, 39.13], [1.4, 7.2, 38.2], [0.05, 4.97, 37.45], [2.76, 4.97, 36.47], [1.42, 7.2, 35.53], [0.08, 4.97, 34.59], [2.79, 4.98, 33.65], [1.45, 7.21, 32.72], [0.11, 4.97, 31.76], [2.82, 4.98, 30.85], [1.46, 7.19, 29.9], [0.14, 4.96, 28.98], [2.82, 5.0, 27.96], [1.41, 7.32, 27.39]], "relaxed_positions_A": [[2.02, 0.53, 7.0], [0.01, 6.78, 6.95], [8.08, 2.26, 7.43], [2.02, 4.17, 7.42], [0.0, 2.36, 10.07], [2.02, 8.65, 10.17], [2.02, 4.27, 10.18], [4.04, 6.1, 10.39], [2.02, 4.21, 12.96], [0.0, 1.61, 13.19], [0.0, 6.07, 13.19], [2.02, 7.93, 13.41], [0.0, 6.04, 15.95], [2.02, 3.44, 16.17], [2.02, 7.9, 16.17], [4.04, 0.84, 16.4], [2.02, 7.87, 18.93], [0.0, 5.27, 19.16], [0.0, 0.8, 19.16], [2.02, 2.67, 19.38], [8.06, 0.76, 21.91], [1.98, 7.06, 22.17], [1.98, 2.65, 22.17], [4.07, 4.47, 22.27], [2.0, 2.56, 24.85], [0.02, 0.14, 25.09], [0.07, 4.54, 25.44], [2.15, 6.24, 25.39], [6.06, 0.53, 7.0], [4.05, 6.78, 6.95], [4.04, 2.26, 7.43], [6.06, 4.17, 7.42], [4.04, 2.36, 10.07], [6.06, 8.65, 10.17], [6.06, 4.27, 10.18], [8.08, 6.1, 10.39], [6.06, 4.21, 12.96], [4.04, 1.61, 13.19], [4.04, 6.07, 13.19], [6.06, 7.93, 13.41], [4.04, 6.04, 15.95], [6.06, 3.44, 16.17], [6.06, 7.9, 16.17], [8.08, 0.84, 16.4], [6.06, 7.87, 18.93], [4.04, 5.27, 19.16], [4.04, 0.8, 19.16], [6.06, 2.67, 19.38], [4.05, 0.79, 21.87], [6.08, 7.08, 22.21], [6.08, 2.63, 22.04], [8.02, 4.46, 22.5], [5.97, 2.58, 25.61], [3.96, 8.82, 24.84], [3.99, 4.37, 24.97], [6.08, 6.35, 25.49], [6.78, 7.2, 39.11], [5.48, 0.5, 38.19], [4.13, 7.2, 37.43], [6.84, 7.2, 36.45], [5.5, 0.5, 35.52], [4.16, 7.2, 34.58], [6.87, 7.2, 33.63], [5.52, 0.51, 32.7], [4.19, 7.2, 31.75], [6.88, 7.19, 30.86], [5.57, 0.51, 29.9], [4.21, 7.21, 29.04], [6.83, 7.16, 27.92], [5.45, 0.62, 27.37], [6.78, 2.74, 39.11], [5.48, 4.96, 38.19], [4.13, 2.73, 37.43], [6.84, 2.73, 36.45], [5.5, 4.97, 35.52], [4.16, 2.74, 34.58], [6.87, 2.74, 33.63], [5.52, 4.97, 32.7], [4.2, 2.74, 31.75], [6.9, 2.75, 30.88], [5.55, 4.96, 29.88], [4.2, 2.76, 29.09], [7.02, 2.69, 28.05], [5.41, 4.77, 27.31], [2.74, 0.5, 39.11], [1.44, 2.73, 38.19], [0.09, 0.5, 37.43], [2.8, 0.5, 36.45], [1.46, 2.73, 35.52], [0.12, 0.5, 34.58], [2.83, 0.51, 33.63], [1.48, 2.74, 32.7], [0.15, 0.5, 31.76], [2.84, 0.5, 30.88], [1.53, 2.76, 29.92], [0.16, 0.49, 29.07], [2.86, 0.54, 28.13], [1.63, 2.73, 27.21], [2.74, 4.97, 39.11], [1.44, 7.2, 38.19], [0.09, 4.97, 37.43], [2.8, 4.97, 36.45], [1.46, 7.2, 35.52], [0.12, 4.97, 34.58], [2.83, 4.97, 33.63], [1.48, 7.2, 32.7], [0.14, 4.97, 31.76], [2.84, 4.97, 30.86], [1.48, 7.18, 29.91], [0.16, 4.96, 29.01], [2.82, 5.01, 27.95], [1.4, 7.33, 27.37]], "largest_force_eV_per_A": 0.018}, "run_times": ["structure search with the learned potential PET-MAD and D3 (112 atoms): 136 s on 16 vCPUs (AMD EPYC).", "r²SCAN+rVV10 potentials and edges of a bulk crystal in our DFT code (4 atoms): 4 s on 16 vCPUs (AMD EPYC).", "HSE06 band edges of a bulk crystal in our DFT code (4 atoms): 16 s on 16 vCPUs (AMD EPYC).", "r²SCAN+rVV10 relaxation of a slab in our DFT code, 5 runs (56 to 112 atoms): 56 to 296 s each on 16 vCPUs (Intel Xeon).", "r²SCAN+rVV10 single point of a slab in our DFT code, 5 runs (56 to 112 atoms): 59 to 389 s each on 16 vCPUs (Intel Xeon)."]}